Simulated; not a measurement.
{"formula": "Bi3Sb2", "space_group": "Cm", "property": "Bader charges", "method": {"name": "r²SCAN+rVV10, with Bader's analysis of the density", "program": "our DFT code", "known_error": "In our tests on over 100 crystals, our DFT code's and VASP's mean charges of an element differed by 0.01 e in the median, and by about 0.3 e at most, in perchlorates, where our DFT code's match a calculation with all the electrons."}, "notes": ["Sites are numbered by element in the order of the structure's list, and are given only where an element's atoms differ by 0.05 e or more.", "A Bader charge is not an oxidation state: in a salt it's usually smaller, and in an alloy it also counts how the atoms share the space.", "Our own script averages the atoms' charges, and gives any maximum of the density on a bond between two like atoms of a non-metal or metalloid to those atoms.", "Electrons between the atoms, as in an electride, count as an atom's unless the density has a maximum there.", "The values leave out spin–orbit coupling."], "caution": "The crystal's structure or ground state is in some doubt; see the notes after the results.", "structure": {"cell": {"a": 7.698, "b": 22.258, "c": 4.692, "beta": 123.08}, "sites": [["Bi", "2a", 0, 0, 0], ["Bi", "2a", 0.4739, 0, 0.4061], ["Bi", "4b", 0.0038, 0.1992, -0.0019], ["Bi", "4b", 0.004, 0.3973, -0.0033], ["Sb", "4b", 0.4679, 0.3999, 0.3966], ["Sb", "4b", 0.4686, 0.2012, 0.396]], "relaxed_in": "r²SCAN+rVV10", "starting_structure": "a guess, made by putting other elements into another crystal's structure, and relaxing or resizing it with learned potentials"}, "values": {"mean_charges_e": {"Bi": 0.16, "Sb": -0.23}, "charges_of_unlike_sites_e": {"Bi1": 0.17, "Bi2": -0.07, "Bi3": 0.24, "Bi4": 0.18}, "mean_basin_volumes_Å3": {"Bi": 33.1, "Sb": 34.5}}, "ground_state": {"method": "r²SCAN+rVV10", "program": "our DFT code", "energy_above_hull_meV_per_atom": 7, "magnetic_order": "none"}, "notes_on_the_results": {"notes": ["The remaining notes are on the crystal's structure and ground state.", "The ground state's bands, in r²SCAN+rVV10, touch or overlap only slightly, and that functional can close a real gap."]}, "run_times": {"this_property": ["Our DFT code, r²SCAN+rVV10 single point with Bader charges (10 atoms, 120 k-points): 21 s on 16 vCPUs (AMD EPYC)."]}}